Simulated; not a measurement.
{"series": "Adsorption of AcOH on the H-ended close-packed faces of group IV", "what_changes": "the crystal", "about": "These values are gathered from the members' own records, and the series may have further members that aren't given here. A pair of members is compared in the methods that have both. The methods disagree on it if two put it in opposite orders, each by more than any stated margin, and it's otherwise too close to tell if one is within that margin. Signs are counted likewise. A percentage is null where the mean size is within the margin. Agreement between methods doesn't show that they're right.", "quantities": [{"quantity": "adsorption energy, in eV", "methods_and_checks": ["Plane-wave PAW DFT, with one adsorbate in a periodic slab's cell. A learned potential proposed the poses, r²SCAN+rVV10 relaxed the best, and the other functionals took its lowest structure, which they relaxed again on metals and left as it was elsewhere, so another form may be lower in them. Each value is for the lowest structure found in which the adsorbate stays whole, counted from the clean slab and the free adsorbate, and is negative for binding. A member that reacted in every start, or in effect in its lowest structure, is missing. Reactions weren't searched for and no barrier was calculated, so a member with no remark on a lower product may be only metastable too. Members can also differ in their cell, as each one's coverage shows, and unlike surfaces in their slab's thickness and in how fully they're ended."], "members": [{"member": "diamond(111), with one H on each top C atom", "note": "1.1 per nm²; no bond to the surface; its class is unchecked against measurements", "r²SCAN+rVV10": -0.29, "rev-vdW-DF2": -0.24, "RPBE-D3": -0.26, "HSE06-D3": -0.27, "ωB97M-V": -0.33}, {"member": "4H-SiC(000-1), with one H on each top C atom", "note": "1.0 per nm²; no bond to the surface; its class is unchecked against measurements", "r²SCAN+rVV10": -0.29, "rev-vdW-DF2": -0.26, "RPBE-D3": -0.3, "HSE06-D3": -0.32, "ωB97M-V": -0.32}, {"member": "4H-SiC(0001), with one H on each top Si atom", "note": "1.0 per nm²; no bond to the surface; its class is unchecked against measurements", "r²SCAN+rVV10": -0.23, "rev-vdW-DF2": -0.21, "RPBE-D3": -0.23, "HSE06-D3": -0.28, "ωB97M-V": -0.27}, {"member": "Si(111), with one H on each top Si atom", "note": "0.9 per nm²; no bond to the surface; the search also met a lower product of a reaction, at -1.03 eV in r²SCAN+rVV10; its class is unchecked against measurements", "r²SCAN+rVV10": -0.23, "rev-vdW-DF2": -0.21, "RPBE-D3": -0.2, "HSE06-D3": -0.25, "ωB97M-V": -0.25}, {"member": "Ge(111), with one H on each top Ge atom", "note": "0.8 per nm²; no bond to the surface; its class is unchecked against measurements", "r²SCAN+rVV10": -0.24, "rev-vdW-DF2": -0.21, "RPBE-D3": -0.2, "HSE06-D3": -0.27, "ωB97M-V": -0.25}], "agreement": {"margin": 0.05, "all methods": {"on_each_member's_sign": {"agree": 5, "disagree": 0}, "on_each_pair's_order": {"agree": 0, "disagree": 0, "too_close_to_tell": 10}}, "rev-vdW-DF2 against r²SCAN+rVV10": {"on_each_member's_sign": {"agree": 5, "disagree": 0}, "on_each_pair's_order": {"agree": 0, "disagree": 0, "too_close_to_tell": 10}, "mean_difference": 0.03, "mean_absolute_difference_as_percent_of_the_mean_size": 11.7, "mean_absolute_difference_in_changes_between_members_as_percent_of_their_mean_size": null}, "RPBE-D3 against r²SCAN+rVV10": {"on_each_member's_sign": {"agree": 5, "disagree": 0}, "on_each_pair's_order": {"agree": 3, "disagree": 0, "too_close_to_tell": 7}, "mean_difference": 0.018, "mean_absolute_difference_as_percent_of_the_mean_size": 8.6, "mean_absolute_difference_in_changes_between_members_as_percent_of_their_mean_size": null}, "HSE06-D3 against r²SCAN+rVV10": {"on_each_member's_sign": {"agree": 5, "disagree": 0}, "on_each_pair's_order": {"agree": 1, "disagree": 0, "too_close_to_tell": 9}, "mean_difference": -0.022, "mean_absolute_difference_as_percent_of_the_mean_size": 11.7, "mean_absolute_difference_in_changes_between_members_as_percent_of_their_mean_size": null}, "ωB97M-V against r²SCAN+rVV10": {"on_each_member's_sign": {"agree": 5, "disagree": 0}, "on_each_pair's_order": {"agree": 3, "disagree": 0, "too_close_to_tell": 7}, "mean_difference": -0.028, "mean_absolute_difference_as_percent_of_the_mean_size": 10.9, "mean_absolute_difference_in_changes_between_members_as_percent_of_their_mean_size": null}}}]}